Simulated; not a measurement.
{"property": "cleavage with guests", "host": "GaN", "host_structure": "wurtzite", "plane": "(1 0 -1 0)", "guest": "Sc on Ga sites", "coverage": "1.51 per nm², which is 1 in 4 of the plane's own cells", "series": ["The cleavage of wurtzite GaN on (1 0 -1 0), with guests on Ga sites, 1 in 4 cells", "The cleavage of wurtzite GaN on (1 0 -1 0), with Sc on Ga sites"], "definition": "The guests lie in an ordered sheet at the cut. The work of separation is the energy to part the crystal at a cut, per unit area, and so is the sum of the two new faces' energies. The rigid one moves the two sides apart with no atom relaxed, and the traction is its slope with the opening. The relaxed work's change for each guest is the guest's energy on the new face less that in the crystal, which is the segregation energy in Rice and Wang's theory of embrittlement. A negative one weakens the crystal. The number of guests is fixed, as in a fast fracture, and every cell is neutral. The relaxed work takes them from their lowest form in the crystal to their lowest on a face, and the rigid one parts the crystal as it has relaxed around them. The rigid values are those of one cut. The cut one layer further along, or one that leaves the guests on the other half, can be weaker. Other defects of the same atoms in the crystal, such as an interstitial guest beside a vacancy, weren't searched, and may be lower. The z axis is the plane's normal, so a slab's upper face is (1 0 -1 0).", "method": "r²SCAN in VASP 6.6.1 (a patched build), on 64 sites that are 11.0 Å thick, in a cell of 8.22 × 8.22 Å at 78°, with about 12.5 Å of vacuum once they're apart. The learned potential PET-MAD ranked the plane's cuts, of which r²SCAN's lowest was taken, and searched the clean faces for a reconstruction in this cell. It then relaxed the guest from the faces' outermost Ga sites, and from each sort of Ga site in the crystal, in 87 relaxations. r²SCAN relaxed the lowest forms, and every value and structure here is DFT's. In the crystal the plane's lattice and the cell's lean were held, and its height relaxed on the coarser mesh, so the traction at no opening isn't quite zero. Moments were tried with the guest in the crystal and on a face. Proposed forms in which a layer peels off were left out, since in a metastable crystal they begin another phase. So were clean faces on which the search's heat or hard shakes had put an atom on another element's site, or sunk one metal below another, which takes diffusion. The slab's middle, with 16 of its atoms, was held as in the crystal. The rest was relaxed on 8 k-points, and the energy is on 15 k-points, with Gaussian smearing of 0.1 eV and, where its faces differ, a dipole correction. A relaxation had that only if the slab has a gap and its two vacuum levels differ by over 1 eV. The closed cell has the same points in the plane, and its cut was opened by lengthening its third vector, with fewer points along that as it opens. All values are from plane waves to 600 eV and the PAW datasets Ga_h, N_GW_new and Sc_sv_GW. Stresses were corrected for the basis's Pulay stress. Moments, parallel on each face, were tried on the atoms that lose bonds, in the rigid cut and in any low slab with a gap under 0.6 eV. A magnetic state is given if it's over 4 meV lower, so where moments are just setting in, a traction can be too high by a few per cent of the peak. PBEsol and r²SCAN+rVV10 repeated the key energies, and the traction at r²SCAN's peak, as single points on its structures, strained to their own lattices, but for r²SCAN+rVV10, which is on r²SCAN's. HSE06 repeated the relaxed work on the unstrained structures and 4 k-points, with r²SCAN's change to the finer mesh added. The other functionals had the starting moments of r²SCAN's magnetic states, and tried no others. Bader's charges are from critic2. Neighbours are listed out to 2.38 Å, or to 1.22 times the nearest one's distance if that is more, and gaps are those on the k-mesh. There is no spin–orbit coupling, zero-point motion or temperature.", "known_errors": "Values of this sort haven't been checked against measurements. In a few tests, a finer k-mesh, a thicker slab or single points in a second code, our DFT code, moved a guest's change in the relaxed work by about 0.01 eV, or under 1% of its cell's work. A harder search of 9 random cases moved none by over 0.01 eV. Those forms are included, but a face, or a guest on a site, may have a lower one too. The changes in the rigid work and the traction depend far more on the guest's form, and on how it lies to the cut: with N in AlN, two equally low forms give the first as 0.0 and −1.0 eV. ", "change_in_the_relaxed_work_eV_per_guest": {"r2SCAN": -0.51, "PBEsol": -0.46, "r2SCAN+rVV10": -0.53, "HSE06": -0.43}, "agreement_on_that_change": "The methods agree on the sign. They span 0.1 eV, or 21% of their mean size.", "change_in_the_relaxed_work_percent": {"r2SCAN": -3.3, "PBEsol": -3.2, "r2SCAN+rVV10": -3.1, "HSE06": -2.9}, "change_in_the_rigid_work_eV_per_guest": {"r2SCAN": -0.51, "PBEsol": -0.45, "r2SCAN+rVV10": -0.54}, "change_in_the_peak_traction_percent": {"r2SCAN": -4.3, "PBEsol": -3.9, "r2SCAN+rVV10": -4.0}, "agreement_on_the_traction's_change": "The methods agree on the sign. They span 0.4 percentage points, or 10% of their mean size.", "relaxed_work_of_separation_J_per_m2": {"with_guests": {"r2SCAN": 3.59, "PBEsol": 3.43, "r2SCAN+rVV10": 4.0, "HSE06": 3.48}, "clean": {"r2SCAN": 3.71, "PBEsol": 3.55, "r2SCAN+rVV10": 4.13, "HSE06": 3.58}}, "peak_traction_GPa": {"with_guests": {"r2SCAN": 35.8, "PBEsol": 34.7, "r2SCAN+rVV10": 37.0}, "clean": {"r2SCAN": 37.4, "PBEsol": 36.0, "r2SCAN+rVV10": 38.6}}, "cut": {"bonds_broken_in_the_cell": "8 Ga–N of 1.95 Å", "outermost_atoms": "4 Ga + 4 N on both faces", "gap_between_its_atomic_planes_ang": 1.84}, "perfect_crystal_r2SCAN": {"space_group": "P6_3mc (186)", "conventional_cell_to_which_the_indices_refer": {"a_ang": 3.187, "c_ang": 5.192, "gamma": 120.0}, "gap_eV": 2.31, "atoms": [{"element": "Ga", "neighbours_ang": "4 N at 1.950", "bader_charge_e": 1.63}, {"element": "N", "neighbours_ang": "4 Ga at 1.950", "bader_charge_e": -1.63}]}, "guest_in_the_crystal_r2SCAN": {"distance_from_the_cut's_middle_ang": 0.93, "neighbours_ang": "3 N at 2.057, 1 N at 2.072", "bader_charge_e": 1.89, "expansion_along_the_normal_ang": 0.06, "gap_eV": 2.4, "starts_on_the_coarser_mesh": [{"start": "one of the search's", "ended": "as the one given"}, {"start": "a shake of the best", "energy_eV": 0.0}], "structure": {"cell_ang": [[6.375, -5.192, 0.0], [6.375, 5.192, 0.0], [0.0, 0.0, 11.098]], "atoms_ang": ["Ga 0.000 -0.018 0.935", "N 0.000 -1.976 0.925", "Ga 1.597 -2.596 1.851", "N 1.603 -4.548 1.862", "Ga 1.593 -0.001 3.705", "N 1.590 -1.956 3.692", "Ga 3.176 -2.598 4.621", "N 3.188 -4.553 4.627", "Ga 3.186 -0.002 6.468", "N 3.173 -1.956 6.452", "Ga 4.760 -2.595 7.374", "N 4.779 -4.556 7.403", "Ga 4.756 0.018 9.229", "N 4.688 -1.922 9.184", "N 6.375 -4.622 10.181", "Ga 3.186 0.001 0.929", "N 3.191 -1.958 0.922", "Ga 4.772 -2.595 1.885", "N 4.782 -4.556 1.859", "Ga 4.779 -0.002 3.705", "N 4.771 -1.957 3.721", "Ga 6.375 -2.595 4.629", "N 6.375 -4.552 4.630", "Ga 6.375 -0.001 6.471", "N 6.375 -1.959 6.474", "Ga 7.989 -2.595 7.374", "N 7.971 -4.556 7.403", "Ga 7.994 0.018 9.229", "N 8.062 -1.922 9.184", "Ga 9.583 -2.593 10.167", "N 9.553 -4.549 10.182", "Ga 6.375 0.013 0.956", "N 6.375 -1.926 1.041", "Ga 7.978 -2.595 1.885", "N 7.968 -4.556 1.859", "Ga 7.971 -0.002 3.705", "N 7.979 -1.957 3.721", "Ga 9.574 -2.598 4.621", "N 9.561 -4.553 4.627", "Ga 9.564 -0.002 6.468", "N 9.576 -1.956 6.452", "Ga 11.159 -2.593 7.387", "N 11.155 -4.545 7.387", "Ga 11.155 -0.019 9.247", "N 11.170 -1.976 9.238", "Ga 12.750 -2.609 10.174", "N 12.750 -4.589 10.178", "Ga 9.563 0.001 0.929", "N 9.559 -1.958 0.922", "Ga 11.152 -2.596 1.851", "N 11.147 -4.548 1.862", "Ga 11.157 -0.001 3.705", "N 11.160 -1.956 3.692", "Ga 12.750 -2.596 4.619", "N 12.750 -4.554 4.626", "Ga 12.750 0.001 6.475", "N 12.750 -1.954 6.462", "Ga 14.340 -2.593 7.387", "N 14.344 -4.545 7.387", "Ga 14.345 -0.019 9.247", "N 14.329 -1.976 9.238", "Ga 15.916 -2.593 10.167", "N 15.946 -4.549 10.182", "Sc 6.375 -2.551 10.177"]}}, "guest_on_a_face_r2SCAN": {"face": "upper", "height_over_the_host's_outermost_atom_ang": 0.22, "neighbours_ang": "1 N at 1.931, 2 N at 2.068", "bader_charge_e": 1.86, "slab_gap_eV": 1.98, "ionisation_energy_of_the_highest_filled_level_which_may_be_a_surface_state_eV": {"upper_face": 4.93, "lower_face": 5.84}, "starts_on_the_coarser_mesh": [{"start": "one of the search's", "ended": "as the one given"}, {"start": "one of the search's", "energy_eV": 0.37, "face": "upper", "height_over_the_host's_outermost_atom_ang": -0.83, "neighbours_ang": "2 N at 2.001, 1 N at 2.083, 1 N at 2.158"}, {"start": "a shake of the best", "energy_eV": 0.0}], "structure": {"cell_ang": [[6.375, -5.192, 0.0], [6.375, 5.192, 0.0], [0.0, 0.0, 21.7]], "atoms_ang": ["Ga 0.000 -0.169 6.524", "N 0.000 -1.965 6.282", "Ga 1.593 -2.586 7.078", "N 1.594 -4.538 7.154", "Ga 1.594 -0.027 9.056", "N 1.593 -1.971 9.021", "Ga 3.187 -2.597 9.930", "N 3.187 -4.552 9.930", "Ga 3.187 -0.001 11.771", "N 3.187 -1.956 11.771", "Ga 4.796 -2.627 12.670", "N 4.783 -4.574 12.686", "Ga 4.748 -0.010 14.579", "N 4.740 -1.950 14.530", "N 6.375 -4.442 15.420", "Ga 3.187 -0.169 6.524", "N 3.187 -1.965 6.283", "Ga 4.781 -2.587 7.079", "N 4.781 -4.538 7.154", "Ga 4.781 -0.027 9.056", "N 4.781 -1.971 9.022", "Ga 6.375 -2.597 9.930", "N 6.375 -4.552 9.930", "Ga 6.375 -0.001 11.771", "N 6.375 -1.956 11.771", "Ga 7.954 -2.627 12.670", "N 7.967 -4.574 12.686", "Ga 8.002 -0.010 14.579", "N 8.010 -1.950 14.530", "Ga 9.594 -2.767 15.134", "N 9.555 -4.561 15.427", "Ga 6.375 -0.170 6.524", "N 6.375 -1.965 6.283", "Ga 7.969 -2.587 7.079", "N 7.969 -4.538 7.154", "Ga 7.969 -0.027 9.056", "N 7.969 -1.971 9.022", "Ga 9.562 -2.597 9.930", "N 9.562 -4.552 9.930", "Ga 9.562 -0.001 11.771", "N 9.562 -1.956 11.771", "Ga 11.158 -2.605 12.641", "N 11.157 -4.554 12.677", "Ga 11.192 0.039 14.628", "N 11.196 -1.942 14.559", "Ga 12.750 -2.834 15.184", "N 12.750 -4.653 15.435", "Ga 9.562 -0.169 6.524", "N 9.562 -1.965 6.283", "Ga 11.156 -2.586 7.078", "N 11.156 -4.538 7.154", "Ga 11.156 -0.027 9.056", "N 11.157 -1.971 9.021", "Ga 12.750 -2.597 9.930", "N 12.750 -4.552 9.930", "Ga 12.750 -0.001 11.771", "N 12.750 -1.956 11.771", "Ga 14.342 -2.605 12.641", "N 14.342 -4.554 12.677", "Ga 14.307 0.039 14.628", "N 14.303 -1.942 14.559", "Ga 15.905 -2.767 15.134", "N 15.944 -4.561 15.427", "Sc 6.375 -2.526 15.658"]}}, "clean_slab_r2SCAN": {"slab_gap_eV": 1.92, "ionisation_energy_of_the_highest_filled_level_which_may_be_a_surface_state_eV": 5.81, "largest_move_from_the_crystal's_sites_ang": 0.32}, "rigid_opening_with_guests_r2SCAN": {"columns": ["opening_ang", "energy_J_per_m2", "traction_GPa", "gap_eV"], "rows": ["0 | 0.0 | 0.18 | 2.4", "0.25 | 0.476 | 31.2 | 2.2", "0.45 | 1.156 | 35.8 | 2.0", "0.65 | 1.857 | 33.6 | 1.78", "0.9 | 2.625 | 27.3 | 1.51", "1.4 | 3.656 | 14.6 | 1.09", "2.2 | 4.342 | 4.57 | 0.78", "apart | 4.654 | – | 0.74"]}, "rigid_opening_clean_r2SCAN": {"columns": ["opening_ang", "energy_J_per_m2", "traction_GPa", "gap_eV"], "rows": ["0 | 0.0 | 0.19 | 2.31", "0.25 | 0.491 | 32.5 | 2.12", "0.45 | 1.204 | 37.4 | 1.92", "0.65 | 1.931 | 35.0 | 1.71", "0.9 | 2.73 | 28.5 | 1.45", "1.4 | 3.792 | 15.0 | 1.02", "2.2 | 4.479 | 4.8 | 0.72", "apart | 4.778 | – | 0.74"]}, "run_times": ["r²SCAN relaxation of the crystal, in VASP (4 atoms): 266 s on 16 vCPUs (AMD EPYC).", "a search of cuts and their faces on the learned potential PET-MAD (16 atoms): 116 s on 16 vCPUs (AMD EPYC).", "r²SCAN relaxation of a slab, in VASP (16 atoms): 957 s on 16 vCPUs (AMD EPYC).", "r²SCAN relaxation of a slab, from a shake, in VASP (16 atoms): 682 s on 16 vCPUs (AMD EPYC).", "a search of faces in a wider cell on the learned potential PET-MAD (64 atoms): 796 s on 16 vCPUs (AMD EPYC).", "r²SCAN relaxation of a slab, in VASP, 4 runs (64 atoms): 1,325 to 4,596 s each on 32 vCPUs (AMD EPYC).", "r²SCAN relaxation of a slab, from a shake, in VASP, 2 runs (64 atoms): 4,232 to 5,684 s each on 32 vCPUs (AMD EPYC, Intel Xeon).", "a search of a guest's sites on the learned potential PET-MAD (64 atoms): 274 s on 16 vCPUs (Intel Xeon).", "r²SCAN single point of the closed cell, in VASP, 5 runs (64 atoms): 371 to 1,479 s each on 32 vCPUs (AMD EPYC, Intel Xeon).", "r²SCAN single point of a slab, in VASP, 7 runs (64 atoms): 1,349 to 4,933 s each on 32 vCPUs (AMD EPYC, Intel Xeon).", "r²SCAN single point of a partly opened cut, in VASP, 12 runs (64 atoms): 931 to 3,247 s each on 32 vCPUs (AMD EPYC, Intel Xeon).", "PBEsol relaxation of the crystal, in VASP (4 atoms): 34 s on 16 vCPUs (AMD EPYC).", "PBEsol single point of the closed cell, in VASP, 2 runs (64 atoms): 658 to 820 s each on 32 vCPUs (AMD EPYC).", "PBEsol single point of a slab, in VASP, 4 runs (64 atoms): 1,044 to 1,885 s each on 32 vCPUs (AMD EPYC, Intel Xeon).", "PBEsol single point of a partly opened cut, in VASP, 2 runs (64 atoms): 614 to 1,028 s each on 32 vCPUs (AMD EPYC).", "r²SCAN+rVV10 single point of the closed cell, in VASP, 2 runs (64 atoms): 964 to 1,183 s each on 32 vCPUs (AMD EPYC).", "r²SCAN+rVV10 single point of a slab, in VASP, 4 runs (64 atoms): 1,398 to 4,138 s each on 32 vCPUs (AMD EPYC).", "r²SCAN+rVV10 single point of a partly opened cut, in VASP, 2 runs (64 atoms): 1,674 to 2,701 s each on 32 vCPUs (AMD EPYC, Intel Xeon).", "HSE06 single point of the closed cell, in VASP, 2 runs (64 atoms): 3,722 to 6,439 s each on 32 vCPUs (AMD EPYC, Intel Xeon).", "HSE06 single point of a slab, in VASP, 2 runs (64 atoms): 10,898 to 12,970 s each on 32 vCPUs (AMD EPYC).", "r²SCAN trial of moments, in VASP, 3 runs (64 atoms): 1,654 to 7,735 s each on 32 vCPUs (AMD EPYC, Intel Xeon).", "r²SCAN relaxation of the crystal with its guest, in VASP (64 atoms): 3,039 s on 32 vCPUs (Intel Xeon).", "r²SCAN relaxation of the crystal with its guest, from a shake, in VASP (64 atoms): 3,504 s on 32 vCPUs (Intel Xeon)."]}